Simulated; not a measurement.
{"reaction": "YCl3 + CH3 → YCl2 + CH3Cl", "what": "Abstraction in the gas: CH3 takes Cl from Y.", "about": "One reaction of two uncharged molecules in the gas. The first is a precursor for atomic layer or chemical vapour deposition, a fragment of one or the product of its earlier exchanges, and the other a co-reactant, etchant, by-product or radical that it may meet. Such reactions run where doses overlap, and are only analogues of those on a surface. The reaction was listed by rule, so the same pair may react faster in another way, and its molecules may never have been made. Each is taken as a monomer, though some, such as BH3 and many of Al's, dimerise. Formulas show which atoms are joined, and no multiple bonds.", "method": {"program": "PySCF 2.15.1, in Gaussian basis sets with density fitting. Elements beyond Kr have scalar-relativistic core potentials, and lighter ones no relativity.", "search": "The learned potential OrbMol-v2 searched each molecule's shapes, conformers and spins. It sought the path from random guesses with the bonds half made, and by drawing the free molecules together, and followed each saddle down on both sides. Isomers of one complex are taken to interconvert freely.", "structures": "The lowest few forms of each molecule and the lowest path's saddles were relaxed in ωB97X-D3(BJ), in def2-TZVP with def2-SVP on C and H. So were that path's intermediates, and the reactants' complex and the deepest one where the potential binds them by over 34 kJ/mol, in one whole spin. That functional also gave the harmonic vibrations (by finite differences), the dipoles, the Mayer bond orders and the Hirshfeld charges, whose free atoms are spherical, spin-restricted Hartree–Fock ones.", "energies": "Single points on those structures in def2-TZVPD, with no counterpoise correction. ωB97M-V is the main method, and each molecule has the spin that is lowest in it. Open shells are unrestricted, and so is a singlet saddle, pair's complex or molecule with a partly filled d shell, where ωB97X-D3(BJ) finds that lower. Those states were tested for stability only in that functional, from which the others start. The d⁰ molecules of Cr, Ru and Os were tested too, unless a doubt says otherwise, but are taken as open shells only where all four functionals prefer that by 8 kJ/mol or more, since exact exchange favours it. Other singlet molecules are restricted and untested. r²SCAN has no exact exchange, and usually puts barriers too low. Spin–orbit coupling is left out, but for the levels of free O, OH and halogen atoms, which are from separate first-order PBE0 runs in our DFT code.", "CCSD(T)": "On restricted Hartree–Fock orbitals with a frozen core, in def2-TZVPP, plus MP2's change on going to def2-QZVPP. It isn't extrapolated to a complete basis. Transition metals' outer s and p shells, and the d shells of Ga to Br and In to I, are correlated in these valence bases with no counterpoise correction, which overbinds their saddles and complexes (by up to 26 kJ/mol, or 39%, in a few tests in MP2).", "thermal_terms": "Ideal gases at 1 bar, of rigid rotors with unscaled harmonic vibrations, each in one conformer. The entropy of modes under about 100 cm⁻¹ is damped by Grimme's formula. All the methods share these terms.", "rates": "Transition-state theory from the free reactants over each saddle, with Eckart's tunnelling. That is in series with their meeting, as hard spheres 5 Å across, and with the products' parting, by detailed balance with such a meeting (or for a single product, with its falling apart at kT/h). They're forward rates, in the limit of high pressure, with any complex in a steady state. An error of 10 kJ/mol changes one eightfold at 300 °C. The shared entropies' error can be tenfold too, and isn't in the spread."}, "known_errors": ["Against measurements on small molecules, ωB97M-V missed three of our five marks. Its reaction enthalpies are off by 7 kJ/mol on average (8%) in 27 cases with no transition metal, which passed, and by 20 (24%) in 14 with one, which missed. Its 16 rates of abstraction are off threefold on average, which passed. Its 12 other rates are off twentyfold, and their changes between like cases by 106%, which missed. The worst are its only two of transition metals: Ti(NMe2)4 with NH3 is ten million times too slow, for no known reason, and Fe(CO)4 with H2, which changes spin, 20,000 times too fast. Its 20 activation energies are off by 7 kJ/mol (42%), which missed. In that order CCSD(T), which lacks that Ti case, is off by 6%, 16%, elevenfold, eightfold and 21%. Four more cases have no calculated rate. Nearly all the rates are of silanes and germanes, and none is of Mo, W, Ru, Rh or Ir, nor of an exchange between centres, a silylation, an addition to an oxo or a transfer of O.", "In 47 random cases with a rate, most of them small, a separate search from other random starts gave one over ten times higher in 1 (2%), by 300,000 times, and over ten times lower in 2.", "DFT refines only the potential's lowest saddle for a stage, unless that fails. "], "molecules": {"YCl3": {"spin": "singlet", "reacting_bonds": ["Y–Cl 2.43 Å, order 1.02"], "charges_e": ["Y +0.87"], "dipole_D": 0.06, "symmetry_number": 6}, "CH3": {"spin": "doublet", "dipole_D": 0.0, "symmetry_number": 6}, "YCl2": {"spin": "doublet", "charges_e": ["Y +0.60"], "dipole_D": 2.83, "symmetry_number": 2}, "CH3Cl": {"spin": "singlet", "reacting_bonds": ["C–Cl 1.77 Å, order 0.97"], "charges_e": ["C -0.08"], "dipole_D": 1.95, "symmetry_number": 3}}, "reaction_enthalpy_at_298_K_kJ_mol": {"ωB97M-V": 161.8, "PW6B95-D3(BJ)": 154.1, "PBE0-D3(BJ)": 154.8, "r²SCAN-D4": 177.9, "CCSD(T)": 169.6, "range": "23.8 kJ/mol, 15% of their mean size", "signs": "agree"}, "of_which_zero_point_kJ_mol": 18.8, "reaction_entropy_at_298_K_J_mol_K": 7.8, "ωB97M-V_reaction_free_energy_at_1_bar_kJ_mol": {"100 °C": 158.5, "200 °C": 157.6, "300 °C": 156.9, "400 °C": 156.3}, "paths": [{"whole_spin": "doublet", "tries": 240, "path": "The lowest found. A lower one may exist.", "stages": [{"saddle_between": "the reactants' complex and the products' complex, by descents in DFT", "imaginary_mode_cm-1": "630i", "enthalpy_over_the_free_reactants_at_298_K_kJ_mol": {"ωB97M-V": 136.2, "PW6B95-D3(BJ)": 116.0, "PBE0-D3(BJ)": 111.1, "r²SCAN-D4": 115.3, "CCSD(T)": 143.1, "range": "32.0 kJ/mol, 26% of their mean size", "signs": "agree"}, "of_which_zero_point_kJ_mol": 14.7, "entropy_at_298_K_J_mol_K": -119.2, "parting": ["Y–Cl 2.55 Å, order 0.76"], "forming": ["C–Cl 1.95 Å, order 0.65"], "other_bonds_between_the_two": ["Y–C 3.84 Å, order 0.18"], "charge_on_the_first_reactants_atoms_e": -0.11, "spin_on_them": 0.76, "structure_Å": "Y 0.00 0.00 0.00; Cl -1.87 1.55 0.76; Cl 2.26 0.96 0.04; Cl -0.74 -2.16 -0.92; C -2.66 2.71 -0.60; H -3.04 2.05 -1.38; H -1.87 3.38 -0.94; H -3.46 3.24 -0.08"}], "lowest_complexes_found": [{"what": "the reactants' complex", "enthalpy_over_the_free_reactants_at_298_K_kJ_mol": {"ωB97M-V": -49.7, "PW6B95-D3(BJ)": -49.9, "PBE0-D3(BJ)": -51.3, "r²SCAN-D4": -50.8, "range": "1.6 kJ/mol, 3% of their mean size", "signs": "agree"}, "entropy_at_298_K_J_mol_K": -100.6, "parting": ["Y–Cl 2.44 Å, order 1.00"], "forming": ["C–Cl 3.78 Å, order 0.00"], "other_bonds_between_the_two": ["Y–C 2.68 Å, order 0.34"], "charge_on_the_first_reactants_atoms_e": -0.24, "spin_on_them": 0.15}]}], "rates": {"°C": [100, 200, 300, 400], "log10_rate_constant_cm3_per_molecule_and_s": {"ωB97M-V": [-32.0, -27.8, -25.1, -23.2], "PW6B95-D3(BJ)": [-30.6, -26.1, -23.4, -21.7], "PBE0-D3(BJ)": [-30.7, -26.1, -23.2, -21.4], "r²SCAN-D4": [-33.9, -28.6, -25.1, -22.7], "CCSD(T)": [-33.1, -28.5, -25.7, -23.7], "range": [3.3, 2.5, 2.5, 2.3]}, "ωB97M-V_log10_chance_per_collision": [-22.8, -18.6, -15.9, -14.1], "ωB97M-V_limited_at_300_°C_by": "a saddle", "ωB97M-V_tunnelling_factor_at_the_highest_saddle": [1.0, 1.0, 1.0, 1.0]}, "doubts": ["Some of these results are doubtful; see the notes after them."], "notes_on_the_results": {"doubts": ["CCSD(T) is unsure for the doublet saddle, whose T1 diagnostic is 0.052."]}, "run_times": ["search over shapes, conformers and spins, with the learned potential OrbMol-v2, 4 runs (3 to 5 atoms): 11 to 14 s each on 4 vCPUs (AMD EPYC).", "ωB97X-D3(BJ) relaxations and vibrations, and single points in four functionals, in PySCF (4 atoms): 78 s on 8 vCPUs (AMD EPYC).", "ωB97X-D3(BJ) relaxations and vibrations, and single points in four functionals, in PySCF, 2 runs (4 to 5 atoms): 17 to 38 s each on 4 vCPUs (AMD EPYC).", "ωB97X-D3(BJ) relaxations and vibrations, and single points in four functionals, in PySCF (3 atoms): 86 s on 16 vCPUs (AMD EPYC).", "search for a reaction's path, with the learned potential OrbMol-v2, 2 runs (8 atoms): 156 to 273 s each on 16 vCPUs (AMD EPYC).", "ωB97X-D3(BJ) saddle search and vibrations, and single points in four functionals, in PySCF (8 atoms): 1,402 s on 8 vCPUs (AMD EPYC).", "ωB97X-D3(BJ) relaxation of a complex, its vibrations, and single points in four functionals, in PySCF (8 atoms): 260 s on 8 vCPUs (AMD EPYC).", "CCSD(T) in a triple-zeta basis, and MP2 in that and a quadruple-zeta one, in PySCF (8 atoms): 2,935 s on 16 vCPUs (AMD EPYC).", "CCSD(T) in a triple-zeta basis, and MP2 in that and a quadruple-zeta one, in PySCF (4 atoms): 117 s on 8 vCPUs (AMD EPYC).", "CCSD(T) in a triple-zeta basis, and MP2 in that and a quadruple-zeta one, in PySCF, 3 runs (3 to 5 atoms): 11 to 161 s each on 4 vCPUs (AMD EPYC)."]}